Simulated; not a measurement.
{"material": "Pm-3m TmAu(110) on Ia-3 Lu₂O₃(110)", "family": "metals on semiconductors and insulators", "design": {"substrate": "Lu2O3", "film": "TmAu", "fit": 1}, "method": "One abrupt interface between two stoichiometric slabs in vacuum, at 0 K, with the film strained to the substrate. Indices are on the axes of each space group's standard setting. Each crystal was relaxed beforehand in r²SCAN+rVV10 in VASP. The learned potential PET-MAD ranked its faces and endings, and with D3 chose the arrangement, and but for magnetic metals and some other magnets set the film's thinning and inner displacements and each slab's far face, which DFT holds as they are. r²SCAN+rVV10 in our DFT code (PAW, 480 eV, dipole correction) relaxed up to 6 Å on each side of the interface, and the same atoms of each slab alone, for up to three pairs of endings. The values are those of the pair with the highest work of separation less the cost of its two cuts, which is the potential's less what the bare slabs gain in DFT. Band edges are those of the unstrained bulk crystals in HSE06, plus any spin–orbit shift from r²SCAN in VASP, lined up by the atoms' potentials in each slab's middle, and followed to the interface along any field there.", "check_against_measurements": {"summary": "The barriers were compared with published measurements on 249 pairs, whatever face was measured and with a pair's two barriers related by its measured gap, and were 0.45 eV off for electrons and 0.53 for holes (root mean square), with the largest misses on wide gaps. Their differences between two substrates under one metal beat predicting none, though for electrons only narrowly without the gaps of over 5 eV, but those between two metals on one substrate didn't: they were 0.44 eV off against 0.38, though 70% of those measured at 0.2 eV or more had the right sign. The works were compared with those of 62 pairs, mostly from liquid drops on ceramics or glass and then raised by 28% (the median by which the solid metals' calculated surface energies exceed their liquids' measured surface tensions), and were 0.76 J/m² too high on average, most of all on nitrides, SiC and diamond, and their differences were worse than predicting none (1.04 against 0.54 J/m²). The dipole is unchecked. Where two metals' barriers were calculated to differ by 0.65 eV or more, the measured difference was typically a third of that, so a ranking of metals is the calculation's, and may not hold in real contacts. The 25 electron barriers that were calculated at 0.6 eV or less, with 1.5 eV or more for holes, were 0.5 eV too low on average. About a fifth of the library was added after this comparison: most of its magnets, ordered alloys and semimetals, every crystal of over 24 atoms, and those with Pr, Nd or a noble gas. Eleven electron barriers with those metals, seven of them Cr's, were then 0.77 eV off, or 0.43 without Cr on BN, which was 2.2 eV too low. Three more were stopped unfinished.", "properties": {"electron barrier": {"bar": "missed, with an error in a change of substrate of 0.63 eV, against a bar of 0.40 and 1.31 for predicting no change", "least_change_taken_as_resolved": "0.65 eV"}, "hole barrier": {"bar": "missed, with an error in a change of substrate of 0.80 eV, against a bar of 0.40 and 1.71 for predicting no change", "least_change_taken_as_resolved": "0.8 eV"}}, "failed": {"a barrier's change between two metals on one substrate": "an error of 0.44 eV, against a bar of 0.40 and 0.38 for predicting no change", "work of separation": "an error in a change of 1.04 J/m², against a bar of 0.45 and 0.54 for predicting no change"}}, "warnings": ["The 4f electrons of Tm and Lu are held in the core, as for a trivalent atom, by pslibrary's PAW files with an added f projector that was set by agreement with VASP.", "Only those faces of Lu₂O₃ that have small cells were tried, so it may have one of lower energy.", "Nothing tests how far the two crystals would react in time, or whether this interface could be grown. Other faces, endings or oxygen contents can give very different values."], "caution": "Some of these results are doubtful; see the notes after them.", "substrate": {"formula": "Lu2O3", "space_group": "Ia-3", "face": "(110)", "cells_in_the_ending": 1, "outer_planes_before_relaxing": "Lu₃O₃, LuO₃ at 0.4 Å, LuO₃ at 1.8 Å, Lu₃O₂ at 2.2 Å", "on_the_relaxed_bare_face": "each element's outermost atom lies at a depth of 0.0 Å for O and 0.1 Å for Lu", "hse06_gap_eV": 5.72, "r2scan_rvv10_gap_without_spin_orbit_coupling_eV": 4.64, "spin_orbit_coupling_included": true, "bare_ionisation_energy_eV": 6.0, "bare_electron_affinity_eV": 0.29}, "film": {"formula": "TmAu", "space_group": "Pm-3m", "face": "(110)", "cells_in_the_ending": 1, "outer_planes_before_relaxing": "TmAu, TmAu at 2.5 Å", "on_the_relaxed_bare_face": "each element's outermost atom lies at a depth of 0.0 Å for Tm and 0.2 Å for Au", "note": "The lattice lengths are the unstrained crystal's, and the bare levels the strained film's.", "bare_work_function_eV": 3.48}, "fit": "4 cells of TmAu(110) on 1 of Lu₂O₃(110), with [1-1-2] along [1-1-1], in 74.1 Å² and 140 atoms; the film is strained by +3.1% and +3.1% in the plane and −3.0% along its normal", "values": {"electron_barrier_eV": 1.04, "hole_barrier_eV": 4.68, "work_of_separation_J_per_m2": 2.32, "shortest_distance_across_A": 2.14, "interface_dipole_eV": 2.15}, "standard_errors": {"work_of_separation_J_per_m2": 0.04, "electron_barrier_eV": 0.04, "hole_barrier_eV": 0.04, "interface_dipole_eV": 0.07}, "definitions": {"electron_barrier_eV": "The substrate's conduction edge less the Fermi level.", "hole_barrier_eV": "The Fermi level less the substrate's valence edge.", "work_of_separation_J_per_m2": "The energy to part the interface into two relaxed slabs, with the film still strained.", "shortest_distance_across_A": "The shortest distance between an atom of the substrate and one of the film.", "interface_dipole_eV": "How far joining raises the film's levels against the substrate's, from where a common vacuum level puts them.", "standard_errors": "Rough allowances for tied endings, a field in a slab, charge in r²SCAN's bands or a semimetal's gap on the k-mesh. They aren't statistical, and leave out the method's own error."}, "search": ["the learned potential PET-MAD, with D3's dispersion, relaxed 32 placings of 2 pairs of endings, and has a work of separation of 2.34 J/m² for this one", "Lu₂O₃ ends, before relaxing and in one cell of its face, in Lu₃O₃, LuO₃ at 0.4 Å, LuO₃ at 1.8 Å, Lu₃O₂ at 2.2 Å", "TmAu ends, before relaxing and in one cell of its face, in TmAu, TmAu at 2.5 Å", "the potential has no spin, and was given Y in place of Tm"], "other_endings": ["in the same DFT with Lu₂O₃ ending in LuO₃, Lu₃O₂ at 0.4 Å, O at 0.6 Å, Lu₃O₃ at 2.0 Å, which ranks 0.08 J/m² behind: electron barrier 0.96 eV, hole barrier 4.75 eV, dipole +2.02 eV and work of separation 2.24 J/m², with a bare ionisation energy of 6.21 eV for Lu₂O₃ and Tm–O nearest across (its joined cell's furthest atom, of Au, moved 0.76 Å; less sure, for a field in a slab)", "another pair of endings ties with the first, in this ranking or in the potential's alone, so its values could have come first"], "bonding": "shortest distance across 2.14 Å (Tm–O, the film's atom first); contacts within 1.17 times their covalent radii and 0.7 Å of both atoms' shortest: Tm–O 8.1 per nm² at 2.14–2.28 Å, Au–Lu 5.4 per nm² at 2.72–2.86 Å", "structure": {"cell_A": [[8.868, 0.0, 0.0], [-2.956, 8.36, 0.0], [0.0, 0.0, 43.2]], "symbols": "O Lu O O Lu Lu O O Lu O Lu O O O Lu Lu O O O Lu O Lu O O Lu Lu O O Lu O Lu O O O Lu Lu O O O Lu O Lu O O Lu Lu O O Lu O Lu O O O Lu Lu O O O Lu O Lu O O Lu Lu O O Lu O Lu O O O Lu Lu O O O Lu O Lu O O Lu Lu O O Lu O Lu O O O Lu Lu O O O Lu Tm Au Tm Au Tm Au Tm Au Tm Au Tm Au Tm Au Tm Au Tm Au Tm Au Tm Au Tm Au Tm Au Tm Au Tm Au Tm Au Tm Au Tm Au Tm Au Tm Au", "substrate_atoms": 100, "positions_from_the_learned_potential_A": [[0.83, 4.13, 7.04], [4.18, 0.21, 7.27], [3.72, 2.29, 7.12], [6.44, 5.72, 7.26], [1.49, 2.15, 7.44], [4.46, 6.32, 7.48], [2.37, 6.75, 7.28], [8.2, 1.87, 7.63], [-1.2, 4.03, 7.62], [2.19, 0.01, 7.66], [1.67, 5.17, 8.71], [5.08, 7.59, 8.99], [5.08, 0.77, 9.05], [3.91, 5.05, 9.02], [4.25, 2.89, 9.12], [-1.66, 7.02, 9.04], [6.37, 3.28, 9.29], [2.0, 3.0, 9.32], [-0.44, 5.22, 9.27], [7.23, 1.23, 9.38], [-0.72, 8.26, 10.64], [4.23, 6.41, 10.77], [1.97, 6.21, 10.72], [-0.43, 2.23, 10.91], [-1.47, 4.19, 10.98], [1.47, 8.36, 11.0], [6.36, 6.13, 11.06], [3.94, 2.16, 11.22], [1.69, 1.96, 11.21], [6.63, 0.07, 11.32], [-1.28, 7.18, 12.57], [6.36, 3.13, 12.64], [3.93, 5.41, 12.65], [-0.45, 5.08, 12.73], [1.67, 5.5, 12.81], [7.59, 1.32, 12.81], [1.98, 3.36, 12.89], [0.83, 7.59, 12.96], [0.83, 0.77, 12.97], [4.24, 3.27, 13.05], [3.79, 8.36, 14.3], [7.19, 4.32, 14.38], [-2.25, 6.5, 14.38], [3.66, 1.77, 14.53], [4.43, 6.27, 14.62], [1.48, 2.09, 14.62], [-0.7, 2.41, 14.7], [2.25, 6.04, 14.85], [1.67, 8.22, 14.86], [5.08, 4.18, 14.94], [7.59, 0.91, 16.19], [2.12, 3.41, 16.26], [-0.83, 4.95, 16.27], [0.97, 0.82, 16.35], [-1.67, 7.04, 16.43], [4.24, 2.86, 16.43], [0.45, 7.46, 16.51], [4.94, 7.13, 16.58], [5.46, 1.05, 16.59], [1.28, 5.36, 16.67], [5.21, 4.09, 17.92], [1.28, 2.23, 18.0], [7.9, 2.05, 18.0], [2.51, 6.41, 18.15], [4.43, -0.0, 18.24], [-1.48, 4.18, 18.24], [3.4, 1.95, 18.32], [-1.98, 6.31, 18.47], [4.63, 6.13, 18.48], [0.7, 4.27, 18.56], [4.62, 2.99, 19.81], [0.46, 7.32, 19.97], [0.99, 1.22, 19.92], [5.46, 0.89, 20.04], [7.58, 1.31, 20.02], [1.66, 5.49, 20.06], [4.93, 7.53, 20.18], [6.74, 3.41, 20.23], [3.77, 4.94, 20.26], [-1.68, 7.44, 20.26], [0.85, 4.18, 21.64], [4.25, 0.12, 21.7], [3.7, 2.33, 21.71], [6.61, 5.97, 21.82], [1.49, 2.09, 21.88], [4.4, 6.24, 21.91], [2.24, 6.58, 22.06], [8.18, 1.81, 22.1], [-1.29, 4.04, 22.11], [2.14, 0.02, 22.26], [1.62, 5.06, 23.53], [5.06, 7.47, 23.68], [5.0, 0.72, 23.79], [3.87, 5.02, 23.68], [4.28, 2.93, 23.73], [-1.67, 7.08, 23.62], [6.45, 3.22, 23.76], [1.97, 2.87, 23.92], [-0.54, 5.26, 23.86], [7.13, 1.08, 23.78], [4.48, 0.09, 36.16], [4.48, 3.22, 35.93], [5.96, 2.17, 33.62], [3.0, 1.13, 33.75], [4.49, 0.09, 31.13], [4.49, 3.22, 31.13], [6.01, 2.21, 28.72], [3.0, 1.12, 28.57], [4.5, 0.11, 25.93], [4.46, 3.17, 26.55], [4.48, 6.36, 36.16], [7.43, 1.13, 35.93], [0.05, 0.08, 33.62], [3.0, 7.4, 33.75], [4.49, 6.36, 31.13], [7.44, 1.13, 31.13], [0.04, 0.02, 28.69], [3.03, 7.44, 28.45], [4.41, 6.25, 25.58], [7.52, 1.19, 26.49], [1.53, 2.18, 36.16], [1.52, 5.31, 35.93], [3.0, 4.26, 33.62], [0.04, 3.22, 33.75], [1.53, 2.18, 31.13], [1.53, 5.31, 31.13], [3.01, 4.34, 28.7], [0.04, 3.27, 28.47], [1.56, 2.24, 25.98], [1.58, 5.42, 26.42], [-1.43, 4.27, 36.16], [-1.44, 7.4, 35.93], [0.05, 6.35, 33.62], [5.95, 5.31, 33.75], [-1.42, 4.27, 31.13], [-1.42, 7.4, 31.13], [-0.0, 6.34, 28.66], [5.94, 5.32, 28.25], [-1.47, 4.21, 25.67], [-1.39, 7.53, 26.38]], "relaxed_positions_A": [[0.83, 4.13, 7.04], [4.18, 0.21, 7.27], [3.72, 2.29, 7.12], [6.44, 5.72, 7.26], [1.49, 2.15, 7.44], [4.46, 6.32, 7.48], [2.37, 6.75, 7.28], [8.2, 1.87, 7.63], [-1.2, 4.03, 7.62], [2.19, 0.01, 7.66], [1.67, 5.17, 8.71], [5.08, 7.59, 8.99], [5.08, 0.77, 9.05], [3.91, 5.05, 9.02], [4.25, 2.89, 9.12], [-1.66, 7.02, 9.04], [6.37, 3.28, 9.29], [2.0, 3.0, 9.32], [-0.44, 5.22, 9.27], [7.23, 1.23, 9.38], [-0.72, 8.26, 10.64], [4.23, 6.41, 10.77], [1.97, 6.21, 10.72], [-0.43, 2.23, 10.91], [-1.47, 4.19, 10.98], [1.47, 8.36, 11.0], [6.36, 6.13, 11.06], [3.94, 2.16, 11.22], [1.69, 1.96, 11.21], [6.63, 0.07, 11.32], [-1.28, 7.18, 12.57], [6.36, 3.13, 12.64], [3.93, 5.41, 12.65], [-0.45, 5.08, 12.73], [1.67, 5.5, 12.81], [7.59, 1.32, 12.81], [1.98, 3.36, 12.89], [0.83, 7.59, 12.96], [0.83, 0.77, 12.97], [4.24, 3.27, 13.05], [3.79, 8.36, 14.3], [7.19, 4.32, 14.38], [-2.25, 6.5, 14.38], [3.66, 1.77, 14.53], [4.43, 6.27, 14.62], [1.48, 2.09, 14.62], [-0.7, 2.41, 14.7], [2.25, 6.04, 14.85], [1.67, 8.22, 14.86], [5.08, 4.18, 14.94], [7.59, 0.91, 16.19], [2.12, 3.41, 16.26], [-0.83, 4.95, 16.27], [0.97, 0.82, 16.35], [-1.67, 7.04, 16.43], [4.24, 2.86, 16.43], [0.45, 7.46, 16.51], [4.94, 7.13, 16.58], [5.46, 1.05, 16.59], [1.28, 5.36, 16.67], [5.21, 4.09, 17.92], [1.28, 2.23, 18.0], [7.9, 2.05, 18.0], [2.51, 6.41, 18.15], [4.43, 0.0, 18.24], [-1.48, 4.18, 18.24], [3.4, 1.95, 18.32], [-1.98, 6.31, 18.47], [4.63, 6.13, 18.48], [0.7, 4.27, 18.56], [4.63, 2.99, 19.8], [0.45, 7.33, 19.9], [0.98, 1.23, 19.89], [5.46, 0.89, 19.99], [7.59, 1.31, 20.02], [1.68, 5.51, 20.05], [4.94, 7.54, 20.12], [6.74, 3.41, 20.18], [3.78, 4.94, 20.21], [-1.68, 7.47, 20.26], [0.87, 4.17, 21.57], [4.24, 0.13, 21.67], [3.68, 2.31, 21.63], [6.6, 5.97, 21.74], [1.49, 2.09, 21.88], [4.41, 6.26, 21.87], [2.24, 6.6, 21.95], [8.19, 1.83, 22.04], [-1.27, 4.05, 22.06], [2.12, 0.0, 22.17], [1.63, 5.08, 23.46], [5.04, 7.47, 23.6], [5.0, 0.77, 23.7], [3.87, 5.04, 23.57], [4.29, 2.94, 23.63], [-1.66, 7.06, 23.58], [6.44, 3.24, 23.65], [2.01, 2.92, 23.84], [-0.54, 5.22, 23.78], [7.14, 1.1, 23.72], [4.4, 0.01, 35.86], [4.39, 3.14, 35.63], [5.88, 2.09, 33.32], [2.92, 1.05, 33.45], [4.41, 0.0, 30.83], [4.41, 3.14, 30.83], [5.98, 2.11, 28.51], [2.96, 1.09, 28.48], [4.52, 0.17, 25.8], [4.45, 3.16, 26.42], [4.4, 6.28, 35.86], [7.35, 1.05, 35.63], [-0.03, -0.0, 33.32], [2.92, 7.32, 33.45], [4.41, 6.27, 30.83], [7.36, 1.05, 30.83], [-0.04, -0.09, 28.46], [2.9, 7.43, 28.44], [4.43, 6.21, 25.39], [7.73, 1.44, 26.36], [1.44, 2.1, 35.86], [1.44, 5.23, 35.63], [2.92, 4.18, 33.32], [-0.04, 3.14, 33.45], [1.45, 2.09, 30.83], [1.45, 5.23, 30.83], [2.94, 4.3, 28.5], [0.06, 3.22, 28.46], [1.6, 2.35, 25.86], [1.69, 5.62, 26.27], [-1.51, 4.19, 35.86], [-1.52, 7.32, 35.63], [-0.03, 6.27, 33.32], [5.87, 5.23, 33.45], [-1.5, 4.18, 30.83], [-1.5, 7.32, 30.83], [-0.08, 6.27, 28.43], [5.9, 5.22, 28.28], [-1.53, 4.22, 25.5], [-1.23, 7.78, 26.25]], "largest_force_eV_per_A": 0.031}, "notes_on_the_results": {"known_limit": "Against measurements of liquid metals on crystals with a gap, this method's works of separation did worse than predicting no change. They are those of ideal, clean faces, and can be many times the measured ones, above all on diamond, SiC and nitrides. Where our DFT code holds a lanthanide's 4f shell in the core, it uses pslibrary's PAW files with an added f projector. That projector was set by agreement with VASP, so a repeat in VASP isn't wholly independent. "}, "run_times": ["structure search with the learned potential PET-MAD and D3 (140 atoms): 204 s on 16 vCPUs (AMD EPYC).", "r²SCAN+rVV10 potentials and edges of a bulk crystal in our DFT code (40 atoms): 13 s on 16 vCPUs (AMD EPYC).", "HSE06 band edges of a bulk crystal in our DFT code (40 atoms): 102 s on 60 vCPUs (AMD EPYC).", "r²SCAN+rVV10 relaxation of a slab in our DFT code, 5 runs (100 to 140 atoms): 168 to 3,854 s each on 16 vCPUs (AMD EPYC, Intel Xeon).", "r²SCAN+rVV10 single point of a slab in our DFT code, 4 runs (100 to 140 atoms): 233 to 3,255 s each on 16 vCPUs (AMD EPYC, Intel Xeon).", "r²SCAN+rVV10 relaxation of a slab in our DFT code (40 atoms): 109 s on 16 vCPUs (Intel Xeon).", "r²SCAN+rVV10 single point of a slab in our DFT code (40 atoms): 51 s on 16 vCPUs (Intel Xeon)."]}